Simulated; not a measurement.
{"material": "Fm-3m Na₂Se(111) on R-3m GeSb₂Te₄(0001)", "family": "junctions of semiconductors and insulators", "design": {"substrate": "GeSb2Te4", "film": "Na2Se", "fit": 1}, "method": "One abrupt interface between two stoichiometric slabs in vacuum, at 0 K, with the film strained to the substrate. Indices are on the axes of each space group's standard setting. Each crystal was relaxed beforehand in r²SCAN+rVV10 in VASP. The learned potential PET-MAD ranked its faces and endings, and with D3 chose the arrangement, and but for magnetic metals and some other magnets set the film's thinning and inner displacements and each slab's far face, which DFT holds as they are. r²SCAN+rVV10 in our DFT code (PAW, 480 eV, dipole correction) relaxed up to 6 Å on each side of the interface, and the same atoms of each slab alone, for up to three pairs of endings. The values are those of the pair with the highest work of separation less the cost of its two cuts, which is the potential's less what the bare slabs gain in DFT. Band edges are those of the unstrained bulk crystals in HSE06, plus any spin–orbit shift, lined up by the atoms' potentials in each slab's middle, and followed to the interface along any field there. The spin–orbit shifts of GeSb₂Te₄ are HSE06's own, on that build. They're how far the whole zone's edges move, against the mean potential, when the coupling is turned on. The spin–orbit shifts of Na₂Se are from r²SCAN in VASP.", "check_against_measurements": {"summary": "The valence offsets were compared with published measurements on 103 pairs, whatever face was measured, and the conduction offsets on 40, many of them derived from measured gaps. They were 0.91 and 0.93 eV off (root mean square). Half of the valence offsets were within 0.38 eV, but 19 missed by over 1 eV, and the worst by 3.9 eV. Sorted afterwards, those with a face that is said to be made neutral by a partly filled plane, or with a warning of a field, did no better than predicting no change, and those with a gap of over 6 eV were about 1.2 eV off. The work and the dipole are unchecked. About a fifth of the library was added after this comparison: most of its magnets, ordered alloys and semimetals, every crystal of over 24 atoms, and those with Pr, Nd or a noble gas.", "properties": {"valence offset": {"bar": "missed, with a mean error in a change of 0.92 eV, against a bar of 0.35 and 1.76 for predicting no change", "least_change_taken_as_resolved": "0.95 eV"}, "conduction offset": {"bar": "missed, with a mean error in a change of 0.70 eV, against a bar of 0.35 and 1.42 for predicting no change", "least_change_taken_as_resolved": "0.95 eV"}}}, "known_limit": "Our DFT code often warns that a k-mesh, which is shifted off Γ, lacks the crystal's symmetry. For 107 bulk crystals with that warning, the HSE06 gaps were within 0.1 eV of VASP's. Its effect on the slabs is untested.", "warnings": ["GeSb₂Te₄ is a small ordered cell, which stands for a crystal whose mixed atoms are usually disordered. Its gap and band edges may differ from a random one's by a few tenths of an eV.", "Nothing tests how far the two crystals would react in time, or whether this interface could be grown. Other faces, endings or oxygen contents can give very different values."], "caution": "Some of these results are doubtful; see the notes after them.", "substrate": {"formula": "GeSb2Te4", "space_group": "R-3m", "lattice_lengths_A": [4.26, 4.26, 41.25], "face": "(0001)", "cells_in_the_ending": 1, "outer_planes_before_relaxing": "Te, Sb at 1.7 Å", "on_the_relaxed_bare_face": "each element's outermost atom lies at a depth of 0.0 Å for Te, 1.7 Å for Sb and 5.4 Å for Ge", "hse06_gap_eV": 0.12, "r2scan_rvv10_gap_without_spin_orbit_coupling_eV": 0.31, "spin_orbit_coupling_included": true, "bare_ionisation_energy_eV": 4.61, "bare_electron_affinity_eV": 4.48}, "film": {"formula": "Na2Se", "space_group": "Fm-3m", "lattice_lengths_A": [6.736, 6.736, 6.736], "face": "(111)", "cells_in_the_ending": 1, "outer_planes_before_relaxing": "Na, Se at 1.0 Å, Na at 1.9 Å", "on_the_relaxed_bare_face": "each element's outermost atom lies at a depth of 0.0 Å for Na and 0.8 Å for Se", "note": "The lattice lengths are the unstrained crystal's, and the bare levels the strained film's.", "hse06_gap_eV": 2.95, "r2scan_rvv10_gap_without_spin_orbit_coupling_eV": 2.66, "spin_orbit_coupling_included": true, "bare_ionisation_energy_eV": 4.77, "bare_electron_affinity_eV": 1.82}, "fit": "3 cells of Na₂Se(111) on 4 of GeSb₂Te₄(0001), with [11-2] along [1-210], in 62.9 Å² and 101 atoms; the film is strained by +3.3% and +3.3% in the plane and −1.8% along its normal", "values": {"valence_offset_eV": -0.69, "conduction_offset_eV": 2.13, "work_of_separation_J_per_m2": 0.25, "shortest_distance_across_A": 3.13, "interface_dipole_eV": -0.53, "alignment": "straddling (type I), with the lower conduction edge in GeSb₂Te₄ and the higher valence edge in GeSb₂Te₄"}, "standard_errors": {}, "definitions": {"valence_offset_eV": "The film's valence edge less the substrate's.", "conduction_offset_eV": "The film's conduction edge less the substrate's.", "work_of_separation_J_per_m2": "The energy to part the interface into two relaxed slabs, with the film still strained.", "shortest_distance_across_A": "The shortest distance between an atom of the substrate and one of the film.", "interface_dipole_eV": "How far joining raises the film's levels against the substrate's, from where a common vacuum level puts them."}, "search": ["the learned potential PET-MAD, with D3's dispersion, relaxed 32 placings, and has a work of separation of 0.36 J/m² for this one", "GeSb₂Te₄ ends, before relaxing and in one cell of its face, in Te, Sb at 1.7 Å", "Na₂Se ends, before relaxing and in one cell of its face, in Na, Se at 1.0 Å, Na at 1.9 Å"], "other_endings": [], "bonding": "shortest distance across 3.13 Å (Na–Te, the film's atom first); contacts within 1.17 times their covalent radii and 0.7 Å of both atoms' shortest: Na–Te 4.8 per nm² at 3.13–3.47 Å", "structure": {"cell_A": [[8.52, 0.0, 0.0], [-4.26, 7.378, 0.0], [0.0, 0.0, 57.6]], "symbols": "Te Sb Te Ge Te Sb Te Te Sb Te Ge Te Sb Te Te Sb Te Ge Te Sb Te Te Sb Te Ge Te Sb Te Te Sb Te Ge Te Sb Te Te Sb Te Ge Te Sb Te Te Sb Te Ge Te Sb Te Te Sb Te Ge Te Sb Te Na Se Na Na Se Na Na Se Na Na Se Na Na Se Na Na Se Na Na Se Na Na Se Na Na Se Na Na Se Na Na Se Na Na Se Na Na Se Na Na Se Na Na Se Na", "substrate_atoms": 56, "positions_from_the_learned_potential_A": [[0.0, 2.46, 6.63], [2.14, 1.23, 8.33], [0.0, 0.0, 10.34], [-0.0, 2.46, 11.99], [2.13, 1.23, 13.68], [2.13, 3.69, 15.69], [-0.0, 2.46, 17.39], [2.13, 1.23, 20.35], [0.0, 0.0, 22.05], [0.0, 2.46, 24.06], [2.13, 1.23, 25.74], [2.1, 3.69, 27.41], [0.01, 2.49, 29.4], [2.13, 1.2, 31.14], [-2.13, 6.15, 6.63], [0.01, 4.92, 8.33], [-2.13, 3.69, 10.34], [-2.13, 6.15, 11.99], [-0.0, 4.92, 13.68], [-0.0, 7.38, 15.69], [-2.13, 6.15, 17.39], [-0.0, 4.92, 20.35], [-2.13, 3.69, 22.05], [-2.13, 6.15, 24.06], [-0.0, 4.92, 25.74], [4.26, 0.01, 27.39], [-2.15, 6.17, 29.41], [0.02, 4.93, 31.13], [4.26, 2.46, 6.63], [6.4, 1.23, 8.33], [4.26, 0.0, 10.34], [4.26, 2.46, 11.99], [6.39, 1.23, 13.68], [6.39, 3.69, 15.69], [4.26, 2.46, 17.39], [6.39, 1.23, 20.35], [4.26, 0.0, 22.05], [4.26, 2.46, 24.06], [6.39, 1.23, 25.74], [6.39, 3.68, 27.41], [4.28, 2.41, 29.41], [6.35, 1.25, 31.13], [2.13, 6.15, 6.63], [4.27, 4.92, 8.33], [2.13, 3.69, 10.34], [2.13, 6.15, 11.99], [4.26, 4.92, 13.68], [4.26, 7.38, 15.69], [2.13, 6.15, 17.39], [4.26, 4.92, 20.35], [2.13, 3.69, 22.05], [2.13, 6.15, 24.06], [4.26, 4.92, 25.74], [0.02, 0.0, 27.41], [2.11, 6.15, 29.4], [4.26, 4.92, 31.06], [0.17, 2.92, 50.97], [1.59, 0.46, 50.18], [3.02, 2.92, 49.2], [1.58, 0.46, 47.26], [3.01, 2.92, 46.33], [0.17, 2.92, 45.4], [3.01, 2.92, 43.44], [0.17, 2.92, 42.51], [1.59, 0.46, 41.58], [0.17, 2.92, 39.62], [1.59, 0.46, 38.69], [3.01, 2.92, 37.74], [1.62, 0.49, 35.77], [3.02, 2.92, 34.87], [0.18, 2.91, 33.86], [4.43, 5.38, 50.97], [5.85, 2.92, 50.18], [-1.24, 5.38, 49.2], [5.84, 2.92, 47.26], [-1.25, 5.38, 46.33], [4.43, 5.38, 45.4], [-1.25, 5.38, 43.44], [4.43, 5.38, 42.51], [5.85, 2.92, 41.58], [4.43, 5.38, 39.62], [5.85, 2.92, 38.69], [-1.26, 5.39, 37.75], [5.87, 2.89, 35.77], [-1.25, 5.38, 34.89], [4.44, 5.39, 34.14], [4.43, 0.46, 50.97], [1.59, 5.38, 50.18], [7.28, 0.46, 49.2], [1.58, 5.38, 47.26], [7.27, 0.46, 46.33], [4.43, 0.46, 45.4], [7.27, 0.46, 43.44], [4.43, 0.46, 42.51], [1.59, 5.38, 41.58], [4.43, 0.46, 39.62], [1.59, 5.38, 38.69], [7.27, 0.45, 37.75], [1.57, 5.38, 35.77], [7.29, 0.46, 34.89], [4.42, 0.46, 33.88]], "relaxed_positions_A": [[0.0, 2.46, 6.63], [2.14, 1.23, 8.33], [0.0, 0.0, 10.34], [0.0, 2.46, 11.99], [2.13, 1.23, 13.68], [2.13, 3.69, 15.69], [0.0, 2.46, 17.39], [2.13, 1.23, 20.35], [0.0, 0.0, 22.05], [0.0, 2.46, 24.06], [2.13, 1.23, 25.74], [2.13, 3.68, 27.43], [-0.01, 2.51, 29.4], [2.15, 1.2, 31.17], [-2.13, 6.15, 6.63], [0.01, 4.92, 8.33], [-2.13, 3.69, 10.34], [-2.13, 6.15, 11.99], [0.0, 4.92, 13.68], [0.0, 7.38, 15.69], [-2.13, 6.15, 17.39], [0.0, 4.92, 20.35], [-2.13, 3.69, 22.05], [-2.13, 6.15, 24.06], [0.0, 4.92, 25.74], [4.28, -0.01, 27.41], [-2.17, 6.19, 29.43], [0.02, 4.92, 31.16], [4.26, 2.46, 6.63], [6.4, 1.23, 8.33], [4.26, 0.0, 10.34], [4.26, 2.46, 11.99], [6.39, 1.23, 13.68], [6.39, 3.69, 15.69], [4.26, 2.46, 17.39], [6.39, 1.23, 20.35], [4.26, 0.0, 22.05], [4.26, 2.46, 24.06], [6.39, 1.23, 25.74], [6.41, 3.67, 27.43], [4.28, 2.41, 29.44], [6.4, 1.22, 31.17], [2.13, 6.15, 6.63], [4.27, 4.92, 8.33], [2.13, 3.69, 10.34], [2.13, 6.15, 11.99], [4.26, 4.92, 13.68], [4.26, 7.38, 15.69], [2.13, 6.15, 17.39], [4.26, 4.92, 20.35], [2.13, 3.69, 22.05], [2.13, 6.15, 24.06], [4.26, 4.92, 25.74], [0.02, -0.01, 27.43], [2.1, 6.15, 29.42], [4.28, 4.9, 31.08], [0.18, 2.92, 50.95], [1.6, 0.46, 50.16], [3.03, 2.92, 49.18], [1.59, 0.46, 47.24], [3.02, 2.92, 46.31], [0.18, 2.92, 45.38], [3.02, 2.92, 43.42], [0.18, 2.92, 42.49], [1.6, 0.46, 41.56], [0.18, 2.92, 39.6], [1.6, 0.46, 38.67], [3.02, 2.93, 37.74], [1.62, 0.49, 35.78], [3.02, 2.92, 34.82], [0.19, 2.9, 33.93], [4.44, 5.38, 50.95], [5.86, 2.92, 50.16], [-1.23, 5.38, 49.18], [5.85, 2.92, 47.24], [-1.24, 5.38, 46.31], [4.44, 5.38, 45.38], [-1.24, 5.38, 43.42], [4.44, 5.38, 42.49], [5.86, 2.92, 41.56], [4.44, 5.38, 39.6], [5.86, 2.92, 38.67], [-1.25, 5.38, 37.74], [5.87, 2.89, 35.77], [-1.24, 5.38, 34.83], [4.45, 5.4, 34.16], [4.44, 0.46, 50.95], [1.6, 5.38, 50.16], [7.28, 0.47, 49.18], [1.59, 5.38, 47.24], [7.28, 0.46, 46.31], [4.44, 0.46, 45.38], [7.28, 0.46, 43.42], [4.44, 0.46, 42.49], [1.6, 5.38, 41.56], [4.44, 0.46, 39.6], [1.6, 5.38, 38.67], [7.28, 0.46, 37.75], [1.57, 5.38, 35.77], [7.28, 0.46, 34.83], [4.42, 0.46, 33.92]], "largest_force_eV_per_A": 0.009}, "notes_on_the_results": {"warnings": ["Spin–orbit coupling may close or invert GeSb₂Te₄'s gap, so its edges may be out by a few tenths of an eV.", "The comparison with measurements had no search of the whole zone, and took every spin–orbit shift from r²SCAN, so it doesn't test how the edges of GeSb₂Te₄ are found here."]}, "run_times": ["structure search with the learned potential PET-MAD and D3 (101 atoms): 148 s on 16 vCPUs (AMD EPYC).", "r²SCAN+rVV10 potentials and edges of a bulk crystal in our DFT code, 2 runs (3 to 7 atoms): 4 to 18 s each on 16 vCPUs (AMD EPYC, Intel Xeon).", "HSE06 band edges of a bulk crystal in our DFT code, 2 runs (3 to 7 atoms): 5 to 31 s each on 16 vCPUs (AMD EPYC).", "r²SCAN+rVV10 relaxation of a slab in our DFT code, 3 runs (45 to 101 atoms): 24 to 251 s each on 16 vCPUs (AMD EPYC, Intel Xeon).", "r²SCAN+rVV10 single point of a slab in our DFT code, 3 runs (45 to 101 atoms): 46 to 192 s each on 16 vCPUs (AMD EPYC, Intel Xeon).", "HSE06 band edges of GeSb₂Te₄, at listed points and over the zone, in our DFT code (7 atoms): 35 s on 16 vCPUs (Intel Xeon).", "HSE06 band edges of GeSb₂Te₄ over the zone, without and with spin–orbit coupling, each started from r²SCAN, in our DFT code (7 atoms): 131 s on 16 vCPUs (Intel Xeon).", "HSE06 band edges of Na₂Se, at listed points and over the zone, in our DFT code (3 atoms): 10 s on 16 vCPUs (AMD EPYC)."]}